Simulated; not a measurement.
{"series": "Diffusion of O along the Σ17 (410)[001] symmetric tilt boundary of metals", "what_changes": "the host", "about": "These values are gathered from the members' own records, and the series may have further members that aren't given here. A pair of members is compared in the methods that have both. The methods disagree on it if two put it in opposite orders, each by more than any stated margin, and it's otherwise too close to tell if one is within that margin. Signs are counted likewise. A percentage is null where the mean size is within the margin. Agreement between methods doesn't show that they're right.", "quantities": [{"quantity": "activation energy in the easiest direction, in eV", "methods_and_checks": ["r²SCAN forms and saddles in the DFT code, from a learned potential's search, with the other methods as single points on those structures, scaled to their own lattices. They're at 0 K, with one defect in a small periodic cell. Each activation energy counts from the lowest state in its own cell, so a boundary that binds the mover can have a higher one than the crystal and still carry more. H, B, C, N and O were made to travel only as interstitials. This sort missed its lab check, of activation energies in metals. Differences between guests in one metal were off by 0.41 eV, or 148% of their measured size. Differences between metals' self-diffusion were off by 0.50 eV, or 54% of their measured size. Most guests' measurements are of the triple product, which includes segregation, and were compared with the route's top over the guest in the perfect crystal. The median of three of our higher-energy boundaries stood for a polycrystal. Each was taken in its easiest direction, though a real polycrystal needs the harder ones too."], "members": [{"member": "Cu (fcc)", "r²SCAN": 0.43, "PBEsol": 0.38, "RPBE": 0.33}, {"member": "Ag (fcc)", "r²SCAN": 0.29, "PBEsol": 0.24, "RPBE": 0.26}], "agreement": {"margin": 0.05, "all methods": {"on_each_member's_sign": {"agree": 2, "disagree": 0}, "on_each_pair's_order": {"agree": 1, "disagree": 0}}, "PBEsol against r²SCAN": {"on_each_member's_sign": {"agree": 2, "disagree": 0}, "on_each_pair's_order": {"agree": 1, "disagree": 0}, "mean_difference": -0.05, "mean_absolute_difference_as_percent_of_the_mean_size": 13.9, "mean_absolute_difference_in_changes_between_members_as_percent_of_their_mean_size": 0.0}, "RPBE against r²SCAN": {"on_each_member's_sign": {"agree": 2, "disagree": 0}, "on_each_pair's_order": {"agree": 1, "disagree": 0}, "mean_difference": -0.065, "mean_absolute_difference_as_percent_of_the_mean_size": 18.1, "mean_absolute_difference_in_changes_between_members_as_percent_of_their_mean_size": 50.0}}}, {"quantity": "segregation energy of the lowest state, in eV (negative where it's bound)", "methods_and_checks": ["r²SCAN forms and saddles in the DFT code, from a learned potential's search, with the other methods as single points on those structures, scaled to their own lattices. They're at 0 K, with one defect in a small periodic cell. Each activation energy counts from the lowest state in its own cell, so a boundary that binds the mover can have a higher one than the crystal and still carry more. H, B, C, N and O were made to travel only as interstitials. This sort missed its lab check, of activation energies in metals. Differences between guests in one metal were off by 0.41 eV, or 148% of their measured size. Differences between metals' self-diffusion were off by 0.50 eV, or 54% of their measured size. Most guests' measurements are of the triple product, which includes segregation, and were compared with the route's top over the guest in the perfect crystal. The median of three of our higher-energy boundaries stood for a polycrystal. Each was taken in its easiest direction, though a real polycrystal needs the harder ones too."], "members": [{"member": "Cu (fcc)", "r²SCAN": -1.31, "PBEsol": -1.28, "RPBE": -1.1}, {"member": "Ag (fcc)", "r²SCAN": -0.91, "PBEsol": -1.04, "RPBE": -0.8}], "agreement": {"margin": 0.05, "all methods": {"on_each_member's_sign": {"agree": 2, "disagree": 0}, "on_each_pair's_order": {"agree": 1, "disagree": 0}}, "PBEsol against r²SCAN": {"on_each_member's_sign": {"agree": 2, "disagree": 0}, "on_each_pair's_order": {"agree": 1, "disagree": 0}, "mean_difference": -0.05, "mean_absolute_difference_as_percent_of_the_mean_size": 7.2, "mean_absolute_difference_in_changes_between_members_as_percent_of_their_mean_size": 40.0}, "RPBE against r²SCAN": {"on_each_member's_sign": {"agree": 2, "disagree": 0}, "on_each_pair's_order": {"agree": 1, "disagree": 0}, "mean_difference": 0.16, "mean_absolute_difference_as_percent_of_the_mean_size": 14.4, "mean_absolute_difference_in_changes_between_members_as_percent_of_their_mean_size": 25.0}}}, {"quantity": "activation energy in the easiest direction less the perfect crystal's, in eV", "methods_and_checks": ["r²SCAN forms and saddles in the DFT code, from a learned potential's search, with the other methods as single points on those structures, scaled to their own lattices. They're at 0 K, with one defect in a small periodic cell. Each activation energy counts from the lowest state in its own cell, so a boundary that binds the mover can have a higher one than the crystal and still carry more. H, B, C, N and O were made to travel only as interstitials. This sort missed its lab check, of activation energies in metals. Differences between guests in one metal were off by 0.41 eV, or 148% of their measured size. Differences between metals' self-diffusion were off by 0.50 eV, or 54% of their measured size. Most guests' measurements are of the triple product, which includes segregation, and were compared with the route's top over the guest in the perfect crystal. The median of three of our higher-energy boundaries stood for a polycrystal. Each was taken in its easiest direction, though a real polycrystal needs the harder ones too."], "members": [{"member": "Cu (fcc)", "r²SCAN": -0.17, "PBEsol": -0.19, "RPBE": -0.14}, {"member": "Ag (fcc)", "r²SCAN": -0.18, "PBEsol": -0.23, "RPBE": -0.1}], "agreement": {"margin": 0.05, "all methods": {"on_each_member's_sign": {"agree": 2, "disagree": 0}, "on_each_pair's_order": {"agree": 0, "disagree": 0, "too_close_to_tell": 1}}, "PBEsol against r²SCAN": {"on_each_member's_sign": {"agree": 2, "disagree": 0}, "on_each_pair's_order": {"agree": 0, "disagree": 0, "too_close_to_tell": 1}, "mean_difference": -0.035, "mean_absolute_difference_as_percent_of_the_mean_size": 20.0, "mean_absolute_difference_in_changes_between_members_as_percent_of_their_mean_size": null}, "RPBE against r²SCAN": {"on_each_member's_sign": {"agree": 2, "disagree": 0}, "on_each_pair's_order": {"agree": 0, "disagree": 0, "too_close_to_tell": 1}, "mean_difference": 0.055, "mean_absolute_difference_as_percent_of_the_mean_size": 31.4, "mean_absolute_difference_in_changes_between_members_as_percent_of_their_mean_size": null}}}, {"quantity": "activation energy of that mover's dilute flux in the easiest direction less the perfect crystal's, in eV (with the segregation energy counted)", "methods_and_checks": ["r²SCAN forms and saddles in the DFT code, from a learned potential's search, with the other methods as single points on those structures, scaled to their own lattices. They're at 0 K, with one defect in a small periodic cell. Each activation energy counts from the lowest state in its own cell, so a boundary that binds the mover can have a higher one than the crystal and still carry more. H, B, C, N and O were made to travel only as interstitials. This sort missed its lab check, of activation energies in metals. Differences between guests in one metal were off by 0.41 eV, or 148% of their measured size. Differences between metals' self-diffusion were off by 0.50 eV, or 54% of their measured size. Most guests' measurements are of the triple product, which includes segregation, and were compared with the route's top over the guest in the perfect crystal. The median of three of our higher-energy boundaries stood for a polycrystal. Each was taken in its easiest direction, though a real polycrystal needs the harder ones too."], "members": [{"member": "Cu (fcc)", "r²SCAN": -1.48, "PBEsol": -1.47, "RPBE": -1.24}, {"member": "Ag (fcc)", "r²SCAN": -1.09, "PBEsol": -1.27, "RPBE": -0.9}], "agreement": {"margin": 0.05, "all methods": {"on_each_member's_sign": {"agree": 2, "disagree": 0}, "on_each_pair's_order": {"agree": 1, "disagree": 0}}, "PBEsol against r²SCAN": {"on_each_member's_sign": {"agree": 2, "disagree": 0}, "on_each_pair's_order": {"agree": 1, "disagree": 0}, "mean_difference": -0.085, "mean_absolute_difference_as_percent_of_the_mean_size": 7.4, "mean_absolute_difference_in_changes_between_members_as_percent_of_their_mean_size": 48.7}, "RPBE against r²SCAN": {"on_each_member's_sign": {"agree": 2, "disagree": 0}, "on_each_pair's_order": {"agree": 1, "disagree": 0}, "mean_difference": 0.215, "mean_absolute_difference_as_percent_of_the_mean_size": 16.7, "mean_absolute_difference_in_changes_between_members_as_percent_of_their_mean_size": 12.8}}}]}